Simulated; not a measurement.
{"reaction": "H2O + Si(CH3)(OSiH3)3 → CH4 + Si(OH)(OSiH3)3", "site": "Si(CH3)(OSiH3)3 stands for a methyl. The surface is a low-k SiOCH.", "what": "Exchange. It breaks H–O and Si–C, and makes H–C and Si–O.", "about": "In area-selective deposition, unwanted growth often starts at a few sites or flaws of the surface that should stay bare. This is one first reaction at such a site, of a precursor, a fragment of one, an inhibitor, a co-reactant or a by-product. The second reactant is a small molecule that stands for one site of a surface, and its other groups only cap the bonds that would go on into the solid. It's free in the gas, so it lacks the solid's stiffness, crowding and neighbouring sites, and a cap that bends round and binds can set a value or a trend. Each molecule is taken as a monomer, though some dimerise, as many of Al's do. The entropies and rates are those of two free molecules, so they don't give a chance of sticking to a surface. The reaction was listed by rule, so the same pair may react faster in another way, and its molecules may never have been made. A complex may be held by a cap, and needn't be the lowest. Formulas show which atoms were joined at the start, and no multiple bonds.", "method": {"program": "PySCF 2.15.1, in Gaussian basis sets with density fitting. Elements beyond Kr have scalar-relativistic core potentials, and lighter ones no relativity.", "search": "The learned potential OrbMol-v2 searched each molecule's shapes, conformers and spins. It sought the path from random guesses with the bonds half made, and by drawing the free molecules together, and followed each saddle down on both sides. Isomers of one complex are taken to interconvert freely.", "structures": "The lowest few forms of each molecule and the lowest path's saddles were relaxed in ωB97X-D3(BJ), in def2-TZVP with def2-SVP on C and H. So were that path's intermediates, and the reactants' complex and the deepest one where the potential binds them by over 34 kJ/mol, in one whole spin. That functional also gave the harmonic vibrations (by finite differences), the dipoles, the Mayer bond orders and the Hirshfeld charges, whose free atoms are spherical, spin-restricted Hartree–Fock ones.", "energies": "Single points on those structures in def2-TZVPD, with no counterpoise correction. ωB97M-V is the main method, and each molecule has the spin that is lowest in it. Open shells are unrestricted, and so is a singlet saddle, pair's complex or molecule with a partly filled d shell, where ωB97X-D3(BJ) finds that lower. Those states were tested for stability only in that functional, from which the others start. The d⁰ molecules of Cr, Ru and Os were tested too, unless a doubt says otherwise, but are taken as open shells only where all four functionals prefer that by 8 kJ/mol or more, since exact exchange favours it. Other singlet molecules are restricted and untested. r²SCAN has no exact exchange, and usually puts barriers too low. Spin–orbit coupling is left out, but for the levels of free O, OH and halogen atoms, which are from separate first-order PBE0 runs in our DFT code.", "CCSD(T)": "On restricted Hartree–Fock orbitals with a frozen core, in def2-TZVPP, plus MP2's change on going to def2-QZVPP. It isn't extrapolated to a complete basis. Transition metals' outer s and p shells, and the d shells of Ga to Br and In to I, are correlated in these valence bases with no counterpoise correction, which overbinds their saddles and complexes (by up to 26 kJ/mol, or 39%, in a few tests in MP2).", "thermal_terms": "Ideal gases at 1 bar, of rigid rotors with unscaled harmonic vibrations, each in one conformer. The entropy of modes under about 100 cm⁻¹ is damped by Grimme's formula. All the methods share these terms.", "rates": "Transition-state theory from the free reactants over each saddle, with Eckart's tunnelling. That is in series with their meeting, as hard spheres 5 Å across, and with the products' parting, by detailed balance with such a meeting (or for a single product, with its falling apart at kT/h). They're forward rates, in the limit of high pressure, with any complex in a steady state. An error of 10 kJ/mol changes one eightfold at 300 °C. The shared entropies' error can be tenfold too, and isn't in the spread."}, "known_errors": ["Against measurements on small molecules, ωB97M-V missed three of our five marks. Its reaction enthalpies are off by 7 kJ/mol on average (8%) in 27 cases with no transition metal, which passed, and by 20 (24%) in 14 with one, which missed. Its 16 rates of abstraction are off threefold on average, which passed. Its 12 other rates are off twentyfold, and their changes between like cases by 106%, which missed. The worst are its only two of transition metals: Ti(NMe2)4 with NH3 is ten million times too slow, for no known reason, and Fe(CO)4 with H2, which changes spin, 20,000 times too fast. Its 20 activation energies are off by 7 kJ/mol (42%), which missed. In that order CCSD(T), which lacks that Ti case, is off by 6%, 16%, elevenfold, eightfold and 21%. Four more cases have no calculated rate. Nearly all the rates are of silanes and germanes, and none is of Mo, W, Ru, Rh or Ir, nor of an exchange between centres, a silylation, an addition to an oxo or a transfer of O.", "In 47 random cases with a rate, most of them small, a separate search from other random starts gave one over ten times higher in 1 (2%), by 300,000 times, and over ten times lower in 2.", "DFT refines only the potential's lowest saddle for a stage, unless that fails. ", "No site's model was checked against a measurement on a surface. So a small difference between two sites may be chance."], "molecules": {"H2O": {"spin": "singlet", "reacting_bonds": ["H–O 0.96 Å, order 1.00"], "dipole_D": 2.05, "symmetry_number": 2}, "Si(CH3)(OSiH3)3": {"spin": "singlet", "reacting_bonds": ["Si–C 1.84 Å, order 1.22"], "charges_e": ["Si +0.57"], "dipole_D": 0.15, "symmetry_number": 3}, "CH4": {"spin": "singlet", "reacting_bonds": ["H–C 1.10 Å, order 1.00"], "dipole_D": 0.0, "symmetry_number": 12}, "Si(OH)(OSiH3)3": {"spin": "singlet", "reacting_bonds": ["Si–O 1.63 Å, order 1.34"], "charges_e": ["Si +0.61"], "dipole_D": 0.85, "symmetry_number": 1}}, "reaction_enthalpy_at_298_K_kJ_mol": {"ωB97M-V": -104.8, "PW6B95-D3(BJ)": -105.0, "PBE0-D3(BJ)": -98.7, "r²SCAN-D4": -109.8, "CCSD(T)": -108.9, "range": "11.1 kJ/mol, 11% of their mean size", "signs": "agree"}, "of_which_zero_point_kJ_mol": 1.1, "reaction_entropy_at_298_K_J_mol_K": 11.0, "ωB97M-V_reaction_free_energy_at_1_bar_kJ_mol": {"100 °C": -108.5, "200 °C": -108.8, "300 °C": -109.0, "400 °C": -109.0}, "paths": [{"whole_spin": "singlet", "tries": 224, "path": "The lowest found. A lower one may exist.", "stages": [{"saddle_between": "the reactants' complex and the products' complex, by descents on the potential, whose saddle is like this one", "imaginary_mode_cm-1": "1227i", "enthalpy_over_the_free_reactants_at_298_K_kJ_mol": {"ωB97M-V": 169.2, "PW6B95-D3(BJ)": 170.1, "PBE0-D3(BJ)": 162.4, "r²SCAN-D4": 152.8, "CCSD(T)": 180.2, "range": "27.4 kJ/mol, 16% of their mean size", "signs": "agree"}, "of_which_zero_point_kJ_mol": 1.4, "entropy_at_298_K_J_mol_K": -173.5, "parting": ["H–O 1.27 Å, order 0.36", "Si–C 2.13 Å, order 0.65"], "forming": ["H–C 1.33 Å, order 0.46", "Si–O 1.87 Å, order 0.79"], "other_bonds_between_the_two": ["H–Si 1.80 Å, order 0.17"], "charge_on_the_first_reactants_atoms_e": 0.04, "structure_Å": "O 0.00 0.00 0.00; H -0.08 -0.45 1.19; H 0.18 -0.64 -0.70; C 0.26 -0.56 2.47; H -0.77 -0.98 2.49; H 0.25 0.30 3.16; H 0.94 -1.33 2.84; Si 1.53 0.33 1.02; O 2.68 0.40 2.23; Si 3.28 1.69 3.05; H 2.19 2.41 3.76; H 3.99 2.63 2.15; H 4.24 1.16 4.06; O 2.38 -0.65 0.00; Si 3.95 -1.14 0.18; H 4.88 0.01 0.34; H 4.09 -2.07 1.34; H 4.30 -1.87 -1.06; O 1.37 1.95 0.80; Si 0.38 2.86 -0.15; H 0.86 4.26 -0.02; H -1.02 2.79 0.33; H 0.46 2.46 -1.57"}]}], "rates": {"°C": [100, 200, 300, 400], "log10_rate_constant_cm3_per_molecule_and_s": {"ωB97M-V": [-38.6, -33.5, -30.1, -27.7], "PW6B95-D3(BJ)": [-38.7, -33.6, -30.2, -27.8], "PBE0-D3(BJ)": [-37.6, -32.8, -29.5, -27.2], "r²SCAN-D4": [-36.3, -31.7, -28.6, -26.4], "CCSD(T)": [-40.1, -34.7, -31.1, -28.5], "range": [3.8, 3.0, 2.5, 2.1]}, "ωB97M-V_log10_chance_per_collision": [-29.3, -24.3, -21.0, -18.6], "ωB97M-V_limited_at_300_°C_by": "a saddle", "ωB97M-V_tunnelling_factor_at_the_highest_saddle": [3.2, 1.9, 1.5, 1.4]}, "run_times": ["search over shapes, conformers and spins, with the learned potential OrbMol-v2, 4 runs (3 to 20 atoms): 9 to 109 s each on 4 vCPUs (AMD EPYC, Intel Xeon).", "ωB97X-D3(BJ) relaxations and vibrations, and single points in four functionals, in PySCF, 2 runs (3 to 5 atoms): 15 to 18 s each on 4 vCPUs (AMD EPYC).", "ωB97X-D3(BJ) relaxations and vibrations, and single points in four functionals, in PySCF, 2 runs (18 to 20 atoms): 697 to 841 s each on 16 vCPUs (AMD EPYC).", "search for a reaction's path, with the learned potential OrbMol-v2, 2 runs (23 atoms): 920 to 1,258 s each on 16 vCPUs (AMD EPYC).", "ωB97X-D3(BJ) saddle search and vibrations, and single points in four functionals, in PySCF (23 atoms): 1,507 s on 16 vCPUs (AMD EPYC).", "CCSD(T) in a triple-zeta basis, and MP2 in that and a quadruple-zeta one, in PySCF, 3 runs (18 to 23 atoms): 2,773 to 9,498 s each on 32 vCPUs (AMD EPYC, Intel Xeon).", "CCSD(T) in a triple-zeta basis, and MP2 in that and a quadruple-zeta one, in PySCF, 2 runs (3 to 5 atoms): 5 to 7 s each on 4 vCPUs (AMD EPYC)."]}